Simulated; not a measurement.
{"series": "Mo clusters on TiN(111), with a full layer of F in the places of the next N", "what_changes": "the number of atoms", "about": "These values are gathered from the members' own records, and the series may have further members that aren't given here. A pair of members is compared in the methods that have both. The methods disagree on it if two put it in opposite orders, each by more than any stated margin, and it's otherwise too close to tell if one is within that margin. Signs are counted likewise. A percentage is null where the mean size is within the margin. Agreement between methods doesn't show that they're right.", "quantities": [{"quantity": "heaped less flat, for the whole cluster (positive if flat is lower), in eV", "methods_and_checks": ["Slab DFT in our DFT code, on the lowest flat and heaped clusters that a search with learned potentials and DFT found. Each semilocal method relaxed those, and any hybrid's or VASP's values are single points. A positive binding is a gain. One that breaks or much stretches a bond of the slab counts as reacted, and is used only where no other was found, or where most clusters react. A cluster is heaped if an atom sits on top of others, or stands over 1.2 Å above one and clearly further from the slab, so an upright one counts. Any other is called flat, and can be tilted, puckered or even three-dimensional. Either may be a saddle. This method missed our own marks against measurements. In r²SCAN+rVV10, dimers' binding on metals had a median error of 47% (0.09 eV; always guessing the measured median gives 34%), too strong in 6 of 14, with the right sign in 10 of 11 changes over 0.1 eV. Lone atoms' binding, nearly all on metals, had a median error of 26% (0.53 eV; always guessing the measured median gives 15%), too strong in 21 of 26, with the right sign in 48 of 62 changes over 0.1 eV. Whether the flat cluster of six is the lower gave the observed wetting in 50 of 59 pairs, and wrongly said 'wets' in 9 and 'does not wet' in 0, while guessing that metals alone are wetted gets 50. No nitride, silica or passivated face was among these. The search can miss a form's lowest cluster, and the slab, its mesh or a sheet's cell can be too small. A search of twice the effort from another seed, on 25 random pairs whose surface mostly stays intact, ended over 0.1 eV lower for 8 of 129 structures and as much higher for 1 (by at most 1.2 eV, or 11% of that one's binding against free atoms). It found 6 forms that the first hadn't, and missed 3. With a denser mesh (and a metal one layer thicker) or a wider sheet, the binding per atom of 12 clusters of four against free atoms moved by at most 0.09 eV (2%). Heaped less flat moved by at most 0.11 eV (10% of its mean size), but for one case whose new search missed the lowest heap, by 2.0 eV."], "members": [{"member": "2 atoms", "note": "A reacted structure lies 1.6 eV lower in r²SCAN+rVV10. Its own record lists doubts.", "r²SCAN+rVV10": 0.06, "PBEsol": 0.01}, {"member": "3 atoms", "note": "A reacted structure lies 3.0 eV lower in r²SCAN+rVV10. Its own record lists doubts.", "r²SCAN+rVV10": 0.02, "PBEsol": 0.0}, {"member": "4 atoms", "note": "Its flat form's atoms differ in height by 1.2 Å, so that form isn't a level layer. A reacted structure lies 4.5 eV lower in r²SCAN+rVV10. Its own record lists doubts.", "r²SCAN+rVV10": -0.2}], "agreement": {"margin": 0.05, "PBEsol against r²SCAN+rVV10": {"on_each_member's_sign": {"agree": 0, "disagree": 0, "too_close_to_tell": 2}, "on_each_pair's_order": {"agree": 0, "disagree": 0, "too_close_to_tell": 1}, "mean_difference": -0.035, "mean_absolute_difference_as_percent_of_the_mean_size": null, "mean_absolute_difference_in_changes_between_members_as_percent_of_their_mean_size": null}}}, {"quantity": "binding of the last atom, against a lone adatom, in eV", "methods_and_checks": ["Slab DFT in our DFT code, on the lowest flat and heaped clusters that a search with learned potentials and DFT found. Each semilocal method relaxed those, and any hybrid's or VASP's values are single points. A positive binding is a gain. One that breaks or much stretches a bond of the slab counts as reacted, and is used only where no other was found, or where most clusters react. A cluster is heaped if an atom sits on top of others, or stands over 1.2 Å above one and clearly further from the slab, so an upright one counts. Any other is called flat, and can be tilted, puckered or even three-dimensional. Either may be a saddle. This method missed our own marks against measurements. In r²SCAN+rVV10, dimers' binding on metals had a median error of 47% (0.09 eV; always guessing the measured median gives 34%), too strong in 6 of 14, with the right sign in 10 of 11 changes over 0.1 eV. Lone atoms' binding, nearly all on metals, had a median error of 26% (0.53 eV; always guessing the measured median gives 15%), too strong in 21 of 26, with the right sign in 48 of 62 changes over 0.1 eV. Whether the flat cluster of six is the lower gave the observed wetting in 50 of 59 pairs, and wrongly said 'wets' in 9 and 'does not wet' in 0, while guessing that metals alone are wetted gets 50. No nitride, silica or passivated face was among these. The search can miss a form's lowest cluster, and the slab, its mesh or a sheet's cell can be too small. A search of twice the effort from another seed, on 25 random pairs whose surface mostly stays intact, ended over 0.1 eV lower for 8 of 129 structures and as much higher for 1 (by at most 1.2 eV, or 11% of that one's binding against free atoms). It found 6 forms that the first hadn't, and missed 3. With a denser mesh (and a metal one layer thicker) or a wider sheet, the binding per atom of 12 clusters of four against free atoms moved by at most 0.09 eV (2%). Heaped less flat moved by at most 0.11 eV (10% of its mean size), but for one case whose new search missed the lowest heap, by 2.0 eV."], "members": [{"member": "2 atoms", "note": "A reacted structure lies 1.6 eV lower in r²SCAN+rVV10. Its own record lists doubts.", "r²SCAN+rVV10": 2.59, "RPBE": 3.63, "PBEsol": 4.67}, {"member": "3 atoms", "note": "A reacted structure lies 3.0 eV lower in r²SCAN+rVV10. Its own record lists doubts.", "r²SCAN+rVV10": 2.27, "RPBE": 2.41, "PBEsol": 3.68}, {"member": "4 atoms", "note": "Its flat form's atoms differ in height by 1.2 Å, so that form isn't a level layer. A reacted structure lies 4.5 eV lower in r²SCAN+rVV10. Its own record lists doubts.", "r²SCAN+rVV10": 3.37, "RPBE": 3.53, "PBEsol": 4.59}, {"member": "5 atoms", "note": "A reacted structure lies 3.3 eV lower in r²SCAN+rVV10. Its own record lists doubts.", "r²SCAN+rVV10": 3.6, "RPBE": 4.1}, {"member": "6 atoms", "note": "A reacted structure lies 2.8 eV lower in r²SCAN+rVV10. Its own record lists doubts.", "r²SCAN+rVV10": 4.17, "RPBE": 4.29}], "agreement": {"margin": 0.05, "all methods": {"on_each_member's_sign": {"agree": 5, "disagree": 0}, "on_each_pair's_order": {"agree": 9, "disagree": 1}}, "RPBE against r²SCAN+rVV10": {"on_each_member's_sign": {"agree": 5, "disagree": 0}, "on_each_pair's_order": {"agree": 9, "disagree": 1}, "mean_difference": 0.392, "mean_absolute_difference_as_percent_of_the_mean_size": 12.2, "mean_absolute_difference_in_changes_between_members_as_percent_of_their_mean_size": 45.7}, "PBEsol against r²SCAN+rVV10": {"on_each_member's_sign": {"agree": 3, "disagree": 0}, "on_each_pair's_order": {"agree": 2, "disagree": 1}, "mean_difference": 1.57, "mean_absolute_difference_as_percent_of_the_mean_size": 57.2, "mean_absolute_difference_in_changes_between_members_as_percent_of_their_mean_size": 78.2}}}, {"quantity": "energy per atom over the bulk metal, in eV", "methods_and_checks": ["Slab DFT in our DFT code, on the lowest flat and heaped clusters that a search with learned potentials and DFT found. Each semilocal method relaxed those, and any hybrid's or VASP's values are single points. A positive binding is a gain. One that breaks or much stretches a bond of the slab counts as reacted, and is used only where no other was found, or where most clusters react. A cluster is heaped if an atom sits on top of others, or stands over 1.2 Å above one and clearly further from the slab, so an upright one counts. Any other is called flat, and can be tilted, puckered or even three-dimensional. Either may be a saddle. This method missed our own marks against measurements. In r²SCAN+rVV10, dimers' binding on metals had a median error of 47% (0.09 eV; always guessing the measured median gives 34%), too strong in 6 of 14, with the right sign in 10 of 11 changes over 0.1 eV. Lone atoms' binding, nearly all on metals, had a median error of 26% (0.53 eV; always guessing the measured median gives 15%), too strong in 21 of 26, with the right sign in 48 of 62 changes over 0.1 eV. Whether the flat cluster of six is the lower gave the observed wetting in 50 of 59 pairs, and wrongly said 'wets' in 9 and 'does not wet' in 0, while guessing that metals alone are wetted gets 50. No nitride, silica or passivated face was among these. The search can miss a form's lowest cluster, and the slab, its mesh or a sheet's cell can be too small. A search of twice the effort from another seed, on 25 random pairs whose surface mostly stays intact, ended over 0.1 eV lower for 8 of 129 structures and as much higher for 1 (by at most 1.2 eV, or 11% of that one's binding against free atoms). It found 6 forms that the first hadn't, and missed 3. With a denser mesh (and a metal one layer thicker) or a wider sheet, the binding per atom of 12 clusters of four against free atoms moved by at most 0.09 eV (2%). Heaped less flat moved by at most 0.11 eV (10% of its mean size), but for one case whose new search missed the lowest heap, by 2.0 eV."], "members": [{"member": "2 atoms", "note": "A reacted structure lies 1.6 eV lower in r²SCAN+rVV10. Its own record lists doubts.", "r²SCAN+rVV10": 4.5, "RPBE": 3.83, "PBEsol": 4.73}, {"member": "3 atoms", "note": "A reacted structure lies 3.0 eV lower in r²SCAN+rVV10. Its own record lists doubts.", "r²SCAN+rVV10": 4.17, "RPBE": 3.63, "PBEsol": 4.28}, {"member": "4 atoms", "note": "Its flat form's atoms differ in height by 1.2 Å, so that form isn't a level layer. A reacted structure lies 4.5 eV lower in r²SCAN+rVV10. Its own record lists doubts.", "r²SCAN+rVV10": 3.73, "RPBE": 3.25, "PBEsol": 3.83}, {"member": "5 atoms", "note": "A reacted structure lies 3.3 eV lower in r²SCAN+rVV10. Its own record lists doubts.", "r²SCAN+rVV10": 3.42, "RPBE": 2.91}, {"member": "6 atoms", "note": "A reacted structure lies 2.8 eV lower in r²SCAN+rVV10. Its own record lists doubts.", "r²SCAN+rVV10": 3.12, "RPBE": 2.65, "PBEsol": 3.13}], "agreement": {"margin": 0.04, "all methods": {"on_each_member's_sign": {"agree": 5, "disagree": 0}, "on_each_pair's_order": {"agree": 10, "disagree": 0}}, "RPBE against r²SCAN+rVV10": {"on_each_member's_sign": {"agree": 5, "disagree": 0}, "on_each_pair's_order": {"agree": 10, "disagree": 0}, "mean_difference": -0.534, "mean_absolute_difference_as_percent_of_the_mean_size": 14.1, "mean_absolute_difference_in_changes_between_members_as_percent_of_their_mean_size": 13.1}, "PBEsol against r²SCAN+rVV10": {"on_each_member's_sign": {"agree": 4, "disagree": 0}, "on_each_pair's_order": {"agree": 6, "disagree": 0}, "mean_difference": 0.113, "mean_absolute_difference_as_percent_of_the_mean_size": 2.9, "mean_absolute_difference_in_changes_between_members_as_percent_of_their_mean_size": 14.6}}}]}